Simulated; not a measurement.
{"series": "Substitutional Ge at the 1/2⟨110⟩ edge dislocation in fcc elements", "what_changes": "the host", "about": "These values are gathered from the members' own records, and the series may have further members that aren't given here. A pair of members is compared in the methods that have both. The methods disagree on it if two put it in opposite orders, each by more than any stated margin, and it's otherwise too close to tell if one is within that margin. Signs are counted likewise. A percentage is null where the mean size is within the margin. Agreement between methods doesn't show that they're right.", "quantities": [{"quantity": "the binding energy at the best place found, in eV (positive for attraction)", "methods_and_checks": ["Plane-wave PAW DFT, on periodic arrays of dislocations 1 to 4 nm apart. PBEsol relaxed the structures, or RPBE those of Fe, Co and Ni, and the other methods are single points. This kind of calculation narrowly missed its check against measurements. r²SCAN gave 9 of 13 bindings within a factor of 1.5 (median error 18%), while H in Al, N in Fe, O in Ta and Ag in Al were 36 to 70% too weak. Differences between like cases had 13 of 16 signs right, but a median error of 53%, where 50% was allowed. That covers only the hosts Al, Fe, Ni, Cu, Ag, Ta and W."], "members": [{"member": "Al", "PBEsol": 0.13, "RPBE": 0.15}, {"member": "Ni"}, {"member": "Cu", "RPBE": 0.13}, {"member": "Rh"}, {"member": "Pd", "RPBE": 0.3}, {"member": "Ir"}, {"member": "Pt"}, {"member": "Au", "note": "Its record lists doubts.", "r²SCAN": 0.2}]}]}